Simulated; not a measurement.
{"series": "Adsorption of NH3 on bare TiO₂ and SrTiO₃", "what_changes": "the form and face", "about": "These values are gathered from the members' own records, and the series may have further members that aren't given here. A pair of members is compared in the methods that have both. The methods disagree on it if two put it in opposite orders, each by more than any stated margin, and it's otherwise too close to tell if one is within that margin. Signs are counted likewise. A percentage is null where the mean size is within the margin. Agreement between methods doesn't show that they're right.", "quantities": [{"quantity": "adsorption energy, in eV", "methods_and_checks": ["Plane-wave PAW DFT, with one adsorbate in a periodic slab's cell. A learned potential proposed the poses, r²SCAN+rVV10 relaxed the best, and the other functionals took its lowest structure, which they relaxed again on metals and left as it was elsewhere, so another form may be lower in them. Each value is for the lowest structure found in which the adsorbate stays whole, counted from the clean slab and the free adsorbate, and is negative for binding. A member that reacted in every start, or in effect in its lowest structure, is missing. Reactions weren't searched for and no barrier was calculated, so a member with no remark on a lower product may be only metastable too. Members can also differ in their cell, as each one's coverage shows, and unlike surfaces in their slab's thickness and in how fully they're ended."], "members": [{"member": "bare rutile TiO₂(110)", "note": "0.9 per nm²; N bonded to the surface's Ti at 2.23 Å, hydrogen-bonded", "r²SCAN+rVV10": -1.42, "rev-vdW-DF2": -1.28, "RPBE-D3": -1.24, "HSE06-D3": -1.43, "ωB97M-V": -1.43}, {"member": "bare anatase TiO₂(101)", "note": "0.9 per nm²; N bonded to the surface's Ti at 2.27 Å", "r²SCAN+rVV10": -1.3, "rev-vdW-DF2": -1.16, "RPBE-D3": -1.13, "HSE06-D3": -1.27, "ωB97M-V": -1.28}, {"member": "bare anatase TiO₂(001)", "note": "0.8 per nm²; N bonded to the surface's Ti at 2.12 Å, hydrogen-bonded, with 1 Ti–O bond of the slab opened; counted from a metastable form of the clean slab", "r²SCAN+rVV10": -1.75, "rev-vdW-DF2": -1.61, "RPBE-D3": -1.59, "HSE06-D3": -1.92, "ωB97M-V": -1.75}, {"member": "bare tetragonal SrTiO₃(001), TiO₂-ended", "note": "0.8 per nm²; N bonded to the surface's Ti at 2.21 Å", "r²SCAN+rVV10": -1.23, "rev-vdW-DF2": -1.11, "RPBE-D3": -1.05, "HSE06-D3": -1.25, "ωB97M-V": -1.27}, {"member": "bare tetragonal SrTiO₃(001), SrO-ended", "note": "0.8 per nm²; N bonded to the surface's Sr at 2.71 Å, hydrogen-bonded", "r²SCAN+rVV10": -0.74, "rev-vdW-DF2": -0.65, "RPBE-D3": -0.63, "HSE06-D3": -0.78, "ωB97M-V": -0.7}], "agreement": {"margin": 0.05, "all methods": {"on_each_member's_sign": {"agree": 5, "disagree": 0}, "on_each_pair's_order": {"agree": 9, "disagree": 0, "too_close_to_tell": 1}}, "rev-vdW-DF2 against r²SCAN+rVV10": {"on_each_member's_sign": {"agree": 5, "disagree": 0}, "on_each_pair's_order": {"agree": 9, "disagree": 0, "too_close_to_tell": 1}, "mean_difference": 0.126, "mean_absolute_difference_as_percent_of_the_mean_size": 9.8, "mean_absolute_difference_in_changes_between_members_as_percent_of_their_mean_size": 5.4}, "RPBE-D3 against r²SCAN+rVV10": {"on_each_member's_sign": {"agree": 5, "disagree": 0}, "on_each_pair's_order": {"agree": 10, "disagree": 0}, "mean_difference": 0.16, "mean_absolute_difference_as_percent_of_the_mean_size": 12.4, "mean_absolute_difference_in_changes_between_members_as_percent_of_their_mean_size": 7.2}, "HSE06-D3 against r²SCAN+rVV10": {"on_each_member's_sign": {"agree": 5, "disagree": 0}, "on_each_pair's_order": {"agree": 9, "disagree": 0, "too_close_to_tell": 1}, "mean_difference": -0.042, "mean_absolute_difference_as_percent_of_the_mean_size": 4.2, "mean_absolute_difference_in_changes_between_members_as_percent_of_their_mean_size": 19.5}, "ωB97M-V against r²SCAN+rVV10": {"on_each_member's_sign": {"agree": 5, "disagree": 0}, "on_each_pair's_order": {"agree": 9, "disagree": 0, "too_close_to_tell": 1}, "mean_difference": 0.002, "mean_absolute_difference_as_percent_of_the_mean_size": 1.7, "mean_absolute_difference_in_changes_between_members_as_percent_of_their_mean_size": 8.6}}}]}